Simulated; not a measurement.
{"formula": "Sc6MoBi2", "space_group": "P-62m", "property": "plasma frequency and Fermi velocity", "method": {"name": "r²SCAN", "program": "The DFT code and BoltzTraP2 26.3.1", "known_error": "In our tests on 28 metals, its plasma frequencies missed the measured ones by 13% in the median and were mostly too high, most of all in the magnets Fe and FeSn, at 1.7 and 2.6 times the measured."}, "notes": ["BoltzTraP2 interpolated the bands from 228 irreducible k-points. The sums over the Fermi surface are at 300 K, without spin–orbit coupling. The plasma frequency is Drude's, unscreened. All electrons are taken to have one mean free path λ, which isn't calculated. Correlations that make electrons heavier are left out."], "values": {"plasma_frequency_eV": 1.04, "rms_fermi_velocity_1e5_m_per_s": 1.75, "resistivity_times_mean_free_path_1e-16_ohm_m2": 85.6, "lowest_plasma_frequency_eV": 0.78, "highest_plasma_frequency_eV": 1.15, "resistivity_times_mean_free_path_along_best_axis_1e-16_ohm_m2": 70.6, "resistivity_times_mean_free_path_along_worst_axis_1e-16_ohm_m2": 149}, "structure": {"cell": {"a": 7.731, "c": 4.12}, "sites": [["Sc", "3f", 0.3913, 0, 0], ["Sc", "3g", 0.7663, 0, 0.5], ["Mo", "1a", 0, 0, 0], ["Bi", "2d", "1/3", "2/3", 0.5]], "relaxed_in": "r²SCAN", "starting_structure": "a guess, made by putting other elements into another crystal's structure, and relaxing or resizing it with learned potentials"}, "ground_state": {"method": "r²SCAN", "program": "dft", "energy_above_hull_meV_per_atom": 0, "magnetic_order": "none"}, "notes_on_the_results": {"notes": ["The plasma frequency is 1.15 eV in the ab plane and 0.78 along c, with a root mean square of 1.04. On their own k-mesh, these sums have 0.32 states per eV and atom at the Fermi level.", "The resistivity times λ is 70.6 × 10⁻¹⁶ Ω m² in the ab plane and 149 along c, with a harmonic mean of 85.6."]}, "run_times": {"this_property": ["r²SCAN single point with band energies (9 atoms, 250 k-points, bands at 42 k-points): 25 s on 4 vCPUs (AMD EPYC).", "r²SCAN single point with band energies, 4 runs (9 atoms, 250 k-points): from 11 s (bands at 108 k-points) to 26 s (bands at 320 k-points) on 16 vCPUs (AMD EPYC), summing to 77 s.", "BoltzTraP2, band interpolation and Boltzmann transport, 3 runs (9 atoms, 5 bands): from 4 s (42 irreducible k-points) to 5 s (228 irreducible k-points) on 4 vCPUs (AMD EPYC), summing to 14 s.", "Together these used 23 vCPU-minutes."]}}